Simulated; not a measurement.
{"material": "amorphous Si₈₁La₁₉ oxynitride with 18% N", "family": "silicate, aluminate and oxynitride glasses", "design": {"Al": 0, "Mg": 0, "Sr": 0, "La": 19, "Y": 0, "Sc": 0, "Ta": 0, "Ti": 0, "nitrogen": 18}, "nominal_atomic_percent": {"Si": 29.48, "La": 6.92, "O": 52.16, "N": 11.45}, "method": "One small cell of this glass, which a learned potential quenched from the melt. r²SCAN in the DFT code relaxed the atoms without spin, in a cell whose volume the potential had set, and HSE06 was run on the result. A gap lies between a cell's highest filled and lowest empty levels at Γ, so tail and defect states count. The formation energy is from the elements' crystals and O₂ and N₂ molecules, with no correction. The quench is many orders of magnitude faster than any real melt's, and the glass has no hydrogen or pores, so a deposited film may be denser or lighter. This composition may crystallise, unmix or lose nitrogen when it is really melted.", "check_against_measurements": "None of these values has been checked against measurements.", "atoms_in_the_cell": {"La": 7, "N": 9, "O": 43, "Si": 23}, "shows_crystalline_order": false, "formation_energy_ev_per_atom": -2.741, "r2scan_gap_ev": 4.086, "hse06_gap_ev": 5.098, "relaxation": {"converged": true, "steps": 8, "energy_change_ev": -0.152, "largest_force_left_ev_per_angstrom": 0.018}, "structure_from_the_learned_potential": {"cubic_cell_side_angstrom": 10.553, "positions_angstrom": {"La": [[5.366, 4.654, 5.287], [0.173, 2.489, 1.822], [7.761, 7.175, 9.28], [5.032, 4.894, 1.277], [3.158, 0.133, 9.204], [8.543, 6.388, 2.397], [0.213, 9.652, 4.241]], "N": [[4.651, 9.349, 0.08], [9.754, 2.833, 6.879], [1.762, 2.503, 8.08], [6.337, 2.94, 2.237], [3.282, 9.844, 6.856], [1.73, 8.572, 8.655], [1.246, 8.082, 5.779], [3.342, 0.872, 4.49], [7.58, 9.387, 10.402]], "O": [[3.775, 6.59, 9.497], [4.668, 7.538, 2.32], [7.621, 2.664, 4.724], [1.721, 4.462, 1.843], [6.8, 6.038, 0.707], [9.556, 5.193, 8.48], [3.21, 3.703, 9.536], [1.387, 0.719, 2.782], [5.266, 6.725, 4.815], [6.986, 5.023, 3.606], [9.019, 3.837, 2.696], [7.146, 2.053, 7.321], [10.119, 7.263, 3.984], [4.555, 2.047, 8.071], [4.746, 9.231, 4.483], [6.95, 8.274, 3.433], [9.48, 8.327, 8.137], [1.745, 3.156, 4.038], [5.874, 10.496, 8.573], [8.585, 10.218, 4.474], [1.296, 6.063, 9.504], [9.582, 6.083, 0.32], [3.124, 9.541, 2.407], [6.573, 0.2, 2.67], [4.258, 4.705, 7.569], [5.513, 0.591, 6.041], [8.004, 4.479, 6.487], [1.078, 1.314, 5.769], [6.018, 1.106, 0.264], [10.508, 5.53, 6.055], [10.321, 9.453, 10.345], [3.917, 4.589, 3.367], [1.83, 1.643, 0.103], [8.92, 9.282, 2.129], [0.194, 0.257, 8.027], [3.274, 3.068, 6.113], [5.963, 6.627, 7.938], [0.389, 3.757, 10.145], [9.195, 1.016, 0.907], [4.143, 1.361, 1.997], [1.775, 5.802, 4.26], [3.38, 7.074, 7.05], [2.497, 7.823, 0.689]], "Si": [[9.597, 4.596, 6.971], [7.714, 9.738, 3.225], [3.015, 0.534, 2.845], [6.105, 10.134, 10.204], [8.97, 10.022, 0.579], [0.477, 1.704, 7.256], [1.773, 2.947, 9.74], [3.83, 8.577, 1.312], [8.119, 2.813, 6.276], [2.288, 4.578, 3.329], [2.29, 7.296, 9.728], [5.818, 1.148, 7.505], [4.183, 10.328, 5.528], [7.533, 3.505, 3.253], [4.412, 6.3, 8.019], [0.646, 6.665, 5.066], [5.809, 1.421, 1.853], [10.489, 5.308, 9.833], [3.413, 3.26, 7.831], [5.357, 7.926, 3.807], [2.407, 8.398, 6.955], [2.381, 2.116, 5.117], [0.064, 9.262, 8.728]]}}, "structure_relaxed_by_dft": {"cubic_cell_side_angstrom": 10.553, "positions_angstrom": {"La": [[5.306, 4.645, 5.248], [0.162, 2.498, 1.83], [7.745, 7.186, 9.275], [5.101, 4.897, 1.297], [3.161, 0.139, 9.236], [8.554, 6.363, 2.413], [0.258, 9.595, 4.182]], "N": [[4.686, 9.33, 0.082], [9.719, 2.808, 6.893], [1.719, 2.54, 8.064], [6.337, 2.897, 2.267], [3.26, 9.885, 6.849], [1.758, 8.585, 8.668], [1.247, 8.076, 5.8], [3.311, 0.846, 4.463], [7.613, 9.416, 10.325]], "O": [[3.779, 6.593, 9.478], [4.709, 7.552, 2.348], [7.569, 2.683, 4.763], [1.674, 4.52, 1.878], [6.81, 6.09, 0.734], [9.584, 5.187, 8.479], [3.189, 3.717, 9.533], [1.403, 0.73, 2.726], [5.275, 6.73, 4.834], [6.929, 5.017, 3.559], [9.012, 3.835, 2.762], [7.094, 2.108, 7.347], [10.19, 7.212, 3.971], [4.524, 2.08, 8.101], [4.761, 9.23, 4.516], [6.978, 8.27, 3.481], [9.519, 8.3, 8.15], [1.74, 3.144, 4.02], [5.812, 10.519, 8.57], [8.645, 10.246, 4.397], [1.284, 6.095, 9.529], [9.55, 6.087, 0.308], [3.126, 9.517, 2.413], [6.572, 0.146, 2.644], [4.147, 4.726, 7.508], [5.479, 0.652, 6.038], [8.018, 4.496, 6.502], [1.062, 1.322, 5.76], [6.045, 1.111, 0.257], [10.523, 5.496, 6.053], [10.348, 9.523, 10.336], [3.913, 4.548, 3.362], [1.818, 1.661, 0.081], [8.905, 9.206, 2.08], [0.191, 0.25, 8.002], [3.275, 3.003, 6.098], [5.961, 6.525, 7.945], [0.387, 3.776, 10.167], [9.157, 1.005, 0.995], [4.158, 1.315, 1.97], [1.849, 5.784, 4.332], [3.435, 7.142, 7.028], [2.54, 7.796, 0.712]], "Si": [[9.606, 4.582, 6.978], [7.741, 9.719, 3.195], [3.015, 0.519, 2.815], [6.125, 10.142, 10.192], [8.975, 10.031, 0.571], [0.465, 1.694, 7.244], [1.756, 2.966, 9.727], [3.872, 8.567, 1.328], [8.087, 2.836, 6.299], [2.287, 4.579, 3.338], [2.312, 7.301, 9.741], [5.773, 1.187, 7.514], [4.176, 10.351, 5.523], [7.519, 3.5, 3.27], [4.399, 6.295, 7.999], [0.69, 6.647, 5.089], [5.822, 1.385, 1.848], [10.483, 5.322, 9.846], [3.363, 3.27, 7.811], [5.39, 7.932, 3.829], [2.416, 8.427, 6.957], [2.362, 2.097, 5.092], [0.071, 9.26, 8.737]]}}, "run_times": ["a learned potential's quench at 7 K/ps in LAMMPS, 4 melts to a run, 4 runs (399 to 401 atoms): 4,328 to 5,704 s each on 4 vCPUs (AMD EPYC).", "a learned potential's quench of 6 small cells in LAMMPS (80 atoms): 199 s on 4 vCPUs (AMD EPYC).", "r²SCAN relaxation, 6 runs (77 to 82 atoms): 31 to 99 s each on 16 vCPUs (AMD EPYC, Intel Xeon).", "r²SCAN single point, 6 runs (77 to 82 atoms): 5 to 8 s each on 16 vCPUs (AMD EPYC, Intel Xeon).", "HSE06 single point, 6 runs (77 to 82 atoms): 12 to 28 s each on 16 vCPUs (AMD EPYC, Intel Xeon)."]}